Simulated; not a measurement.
{"formula": "LiAg3Te2", "space_group": "C2/m", "property": "Bader charges", "method": {"name": "r²SCAN, with Bader's analysis of the density", "program": "our DFT code", "known_error": "In our tests on over 100 crystals, our DFT code's and VASP's mean charges of an element differed by 0.01 e in the median, and by about 0.3 e at most, in perchlorates, where our DFT code's match a calculation with all the electrons."}, "notes": ["Sites are numbered by element in the order of the structure's list, and are given only where an element's atoms differ by 0.05 e or more.", "A Bader charge is not an oxidation state: in a salt it's usually smaller, and in an alloy it also counts how the atoms share the space.", "Our own script averages the atoms' charges, and gives any maximum of the density on a bond between two like atoms of a non-metal or metalloid to those atoms.", "The values leave out spin–orbit coupling.", "The remaining notes are on the crystal's structure and ground state.", "r²SCAN puts Cu's and Ag's filled d levels too high, so such a compound's gap is typically 0.6 to 1.1 eV too narrow, and can close."], "caution": "The crystal's structure or ground state is in some doubt; see the notes after the results.", "values": {"mean_charges_e": {"Li": 0.9, "Ag": 0.12, "Te": -0.63}, "charges_of_unlike_sites_e": {"Ag1": 0.11, "Ag2": 0.18, "Ag3": 0.07, "Te1": -0.67, "Te2": -0.59}, "mean_basin_volumes_Å3": {"Li": 4.6, "Ag": 20.5, "Te": 40.3}}, "structure": {"cell": {"a": 17.557, "b": 4.453, "c": 9.137, "beta": 124.53}, "sites": [["Li", "4i", 0.1461, 0, -0.0459], ["Ag", "4i", 0.0569, 0, 0.4094], ["Ag", "4i", 0.3172, 0, 0.5543], ["Ag", "4i", 0.3977, 0, 0.3546], ["Te", "4i", 0.2339, 0, 0.7409], ["Te", "4i", 0.4837, 0, 0.1803]], "relaxed_in": "r²SCAN", "starting_structure": "a guess, made by putting other elements into another crystal's structure, and relaxing or resizing it with learned potentials"}, "ground_state": {"method": "r²SCAN", "program": "our DFT code", "energy_above_hull_meV_per_atom": 46, "magnetic_order": "none"}, "notes_on_the_results": {"notes": ["The remaining notes are on the crystal's structure and ground state.", "The crystal's relaxation moved far from the starting structure."]}, "run_times": {"this_property": ["Our DFT code, r²SCAN single point with Bader charges (12 atoms, 135 k-points): 35 s on 4 vCPUs (Intel Xeon)."]}}